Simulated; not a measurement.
{"interface": "coincidence interface of Rh(111) with Ta-terminated WC-type TaN(0001)", "series": ["Clean interfaces of Rh(111) with liners and caps", "Clean interfaces of conductors with Ta-terminated WC-type TaN(0001)"], "method": "Plane-wave PAW r²SCAN in our DFT code, at 0 K, with a smooth cutoff centred on 510 eV. The cell is a superlattice of 187 atoms and 100 Å², with no vacuum. The wire, Rh, has its own lattice, and its partner is strained to fit. The atoms and the period were relaxed with 3×3 k-points in the plane and 0.25 eV of Gaussian smearing. The works are from single points with 4×4 k-points and 0.2 eV, extrapolated to no smearing, each with a search for lower electronic states, magnetic ones included. The superlattice's k-points are staggered along z on purpose, for which our DFT code can warn of an asymmetric mesh. A parted cell has 13 Å of vacuum and a dipole correction, and was shaken and relaxed, with the atoms at the superlattice's second interface held. No reconstruction of a bare face was searched for. r²SCAN+rVV10, PBEsol and RPBE are single points on those structures, scaled to their own volumes of Rh.", "search": "The learned potentials PET-MAD-XS and PET-MAD proposed forms of a slab, in two independent searches. They made 58 relaxations and 96 short anneals, over translations of one crystal and over the number of Rh atoms at the interface. DFT's low forms then had 4 anneals of 20 ps on another learned potential. The orientation and the partner's termination were chosen, and not searched. The interface was kept sharp, so mixing and reaction weren't tried. r²SCAN relaxed 11 of the forms. The lowest (on the finer mesh, where several were close), or a more symmetric one within 0.03 eV of it, was closed into the superlattice, whose second interface is as cut. That was relaxed again when shaken, and with the potential's likeliest vacancies and extra Rh atoms. Nothing there was over 0.05 eV lower.", "known_errors": "On the same structures of nine interfaces with small repeats and no magnetic metal, two of them with compound wires, VASP's r²SCAN (with rVV10 for one), on other k-points, gave works of separation within 0.05 J/m², and within 1.4%, of our DFT code's. In 12 interfaces with elemental wires that were drawn at random, and in five on SiO2, further anneals of twice the length, from another seed, found no form over 0.05 eV lower. No conductor's thickness was tested. A real liner is often amorphous, off its formula, oxidised or mixed with the wire, and a small cell has no widely spaced misfit dislocations.", "lab_check": "This sort missed its lab check, of works of adhesion. Differences between pairs were off by 1.35 J/m², or 143% of their measured size. Ours was the weakest of the one to three interfaces that we calculated for a pair. Those are at 0 K, and their bare faces can be far more reactive than real ones, while most measurements were made hot.", "doubts": ["Some of these results are doubtful; see the notes after them."], "works": {"about": "The work of adhesion parts the two materials, and leaves a perfect face of Rh. It's also the work of separation. The last work parts the wire itself, and leaves its 16 nearest atoms in the cell on the partner, in the nearest minimum.", "work_of_adhesion_J_m2": {"r²SCAN": 5.8, "r²SCAN+rVV10": 6.51, "PBEsol": 5.98, "RPBE": 5.0}, "work_of_parting_within_the_wire_J_m2": {"r²SCAN": 3.48, "r²SCAN+rVV10": 4.27, "PBEsol": 3.85, "RPBE": 2.7}, "weaker_cut_by_the_works_of_separation_and_of_parting": {"within the wire": ["r²SCAN", "r²SCAN+rVV10", "PBEsol", "RPBE"]}}, "r²SCAN": {"surface_cells_of_wire_and_partner": [16, 13], "angle_between_their_shortest_lattice_vectors_deg": 13.9, "wire_strain_percent": 0, "partner_principal_strains_percent": [1.5, 1.5], "wire_thickness_A": 13.3, "partner_thickness_A": 10.9, "wire_atoms_in_a_full_layer": 16, "wire_atoms_added_at_the_interface": 0, "wires_outer_layers": [{"atoms": 16, "spacing_from_the_partners_first_layer_A": 2.23}], "pairs_across_the_interface": {"Rh-N": {"shortest_A": 3.6}, "Rh-Ta": {"shortest_A": 2.46, "within_3.74_A": {"pairs_per_nm2": 54.0, "mean_A": 2.97}}}, "layers": {"the wire's first layer": {"Rh": {"atoms": 16, "bader_charge_e": -0.39, "range_of_heights_A": 0.3}}, "the partner's first layer": {"Ta": {"atoms": 13, "bader_charge_e": 1.31, "range_of_heights_A": 0.05}}, "the wire's middle": {"Rh": {"atoms": 32, "bader_charge_e": 0.01}}, "the partner's middle": {"N": {"atoms": 13, "bader_charge_e": -1.67}, "Ta": {"atoms": 26, "bader_charge_e": 1.69}}}, "work_functions_of_the_bare_faces_eV": {"wire": 5.14, "partner, as strained": 5.07}, "sum_of_the_sizes_of_the_atoms_moments_muB": {"joined": 0.0, "parted between the materials": 15.5, "parted within the wire": 11.0}, "with_more_or_fewer_of_the_wires_atoms": {"about": "These are on the relaxations' mesh, with atoms taken from or given to bulk Rh. The search's slabs have only about 8 Å of the wire, with a free face, and could slide and rebuild. The defects began in the wire's first two layers, and were relaxed with the period and the second interface held, so the two can differ.", "lowest_formation_energy_found_in_the_superlattice_eV": {"vacancy": 1.29, "extra atom": 5.15}, "lowest_slab_found_by_atoms_added_eV": {"-4": 3.66, "-3": 2.47, "-2": 2.16, "-1": 1.23, "0": 0.0, "+1": 4.65}}}, "structure": {"about": "The superlattice's repeat, relaxed in r²SCAN, in Å. The interface is at z = 12.09, with the wire below it, and x is the wire's [-101].", "cell": [[10.749, 0.0, 0.0], [-5.375, 9.309, 0.0], [-5.375, 3.103, 24.189]], "atoms": ["Rh 0.379 0.377 0.047", "Rh -3.879 7.311 0.047", "Rh 2.995 0.157 0.047", "Rh 1.635 4.165 2.121", "Rh 0.273 6.485 2.121", "Rh 2.963 6.504 2.121", "Rh -1.100 4.194 2.132", "Rh 1.665 8.839 2.132", "Rh 5.684 1.815 2.132", "Rh 4.305 4.122 2.132", "Rh 8.348 1.877 2.132", "Rh 6.963 4.153 2.132", "Rh -2.464 6.485 2.170", "Rh 3.003 1.795 2.170", "Rh 4.331 8.874 2.170", "Rh 0.288 1.896 2.177", "Rh -1.019 8.786 2.177", "Rh 5.601 6.473 2.177", "Rh -3.751 8.821 2.244", "Rh 1.623 5.718 4.322", "Rh 7.011 1.056 4.323", "Rh 5.642 3.383 4.323", "Rh -2.408 3.406 4.323", "Rh 0.284 3.414 4.336", "Rh -1.059 5.724 4.336", "Rh 0.298 8.030 4.336", "Rh 2.960 3.392 4.336", "Rh 2.970 8.038 4.336", "Rh 4.288 5.710 4.336", "Rh 4.322 1.050 4.344", "Rh -1.058 1.080 4.344", "Rh -3.769 5.715 4.344", "Rh -2.399 8.037 4.374", "Rh 1.626 1.075 4.374", "Rh -5.106 8.042 4.374", "Rh 6.998 2.615 6.484", "Rh 4.294 2.631 6.511", "Rh 2.962 9.574 6.511", "Rh -2.385 4.949 6.511", "Rh 0.278 9.602 6.513", "Rh 5.659 4.942 6.513", "Rh -1.067 2.611 6.513", "Rh -2.410 9.608 6.537", "Rh -3.740 7.266 6.537", "Rh -5.104 9.589 6.537", "Rh -1.042 7.277 6.541", "Rh 1.606 2.630 6.541", "Rh 4.306 7.247 6.541", "Rh 0.288 4.947 6.548", "Rh 1.624 7.260 6.548", "Rh 2.958 4.947 6.548", "Rh 5.615 1.880 8.656", "Rh 8.326 1.785 8.656", "Rh -3.696 4.180 8.656", "Rh 1.584 8.813 8.709", "Rh 4.323 4.205 8.709", "Rh -1.037 4.137 8.709", "Rh 2.930 1.858 8.712", "Rh 4.313 8.780 8.712", "Rh -2.373 6.517 8.712", "Rh -3.751 8.821 8.718", "Rh -1.090 8.867 8.731", "Rh -5.042 6.493 8.731", "Rh 0.253 1.794 8.731", "Rh 0.274 6.492 8.765", "Rh 1.628 4.163 8.765", "Rh 2.968 6.500 8.765", "Rh 1.506 10.391 10.821", "Rh 5.729 3.483 10.821", "Rh -2.365 3.281 10.821", "Rh -1.109 10.512 10.964", "Rh -3.608 5.688 10.964", "Rh -6.537 10.264 10.964", "Rh -5.060 8.021 11.012", "Rh -2.403 8.088 11.012", "Rh -3.790 10.355 11.012", "Rh 0.176 8.026 11.020", "Rh 4.345 5.818 11.020", "Rh 0.349 3.311 11.020", "Rh 3.060 3.520 11.030", "Rh 2.809 8.061 11.030", "Rh -0.999 5.573 11.030", "Rh 1.623 5.718 11.118", "Ta -2.531 3.890 13.195", "Ta 5.283 3.035 13.195", "Ta 2.117 10.230 13.195", "Ta -4.644 5.929 13.203", "Ta -0.435 1.731 13.203", "Ta -0.801 9.494 13.203", "Ta -3.751 8.821 13.203", "Ta -6.616 8.071 13.206", "Ta 2.406 2.368 13.206", "Ta -1.669 6.715 13.206", "Ta 3.233 5.197 13.242", "Ta 1.270 7.373 13.242", "Ta 0.367 4.585 13.242", "N -2.503 10.006 14.664", "N -3.349 7.148 14.664", "N -5.401 9.309 14.664", "N -4.191 4.283 14.665", "N 0.399 10.710 14.665", "N -2.087 2.162 14.665", "N 3.675 3.554 14.696", "N 2.472 8.577 14.696", "N -1.277 5.024 14.696", "N 4.499 6.428 14.697", "N 0.800 2.873 14.697", "N -0.429 7.853 14.697", "N 1.623 5.718 14.720", "Ta -3.751 8.821 16.085", "Ta -2.518 3.813 16.088", "Ta 5.344 3.084 16.088", "Ta 2.045 10.257 16.088", "Ta -4.587 5.954 16.091", "Ta -5.817 10.978 16.091", "Ta -0.850 9.531 16.091", "Ta -6.641 8.110 16.094", "Ta 2.453 2.371 16.094", "Ta -1.690 6.674 16.094", "Ta 3.276 5.236 16.106", "Ta 1.215 7.391 16.106", "Ta 0.379 4.528 16.106", "N -2.507 10.010 17.530", "N -3.344 7.150 17.530", "N -5.402 9.304 17.530", "N -4.171 4.282 17.532", "N -6.231 6.435 17.532", "N 0.797 2.853 17.532", "N 0.390 10.728 17.532", "N -0.445 7.867 17.532", "N -7.473 11.454 17.532", "N 3.694 3.558 17.533", "N 2.459 8.592 17.533", "N -1.283 5.005 17.533", "N 1.623 5.718 17.535", "Ta 3.276 5.235 18.963", "Ta 1.216 7.391 18.963", "Ta 0.379 4.529 18.963", "Ta -6.641 8.110 18.970", "Ta -2.922 11.679 18.970", "Ta -1.690 6.674 18.970", "Ta -3.751 8.821 18.970", "Ta -4.587 5.954 18.972", "Ta -5.817 10.979 18.972", "Ta -0.850 9.532 18.972", "Ta -2.519 3.814 18.977", "Ta 5.344 3.083 18.977", "Ta -8.704 10.258 18.977", "N 1.623 5.718 20.350", "N -6.252 6.426 20.367", "N 0.799 2.875 20.367", "N -0.427 7.853 20.367", "N 3.673 3.554 20.371", "N 2.473 8.575 20.371", "N -1.276 5.026 20.371", "N -2.502 10.007 20.393", "N -3.349 7.147 20.393", "N -5.403 9.310 20.393", "N -4.192 4.278 20.402", "N 0.404 10.711 20.402", "N -7.465 11.475 20.402", "Ta 3.230 5.201 21.834", "Ta 1.268 7.368 21.834", "Ta 0.372 4.586 21.834", "Ta -3.751 8.821 21.839", "Ta -4.650 5.930 21.858", "Ta -6.618 8.068 21.858", "Ta -2.970 11.681 21.858", "Ta -5.806 11.045 21.858", "Ta -0.798 9.489 21.858", "Ta -1.665 6.715 21.858", "Ta -2.529 3.896 21.867", "Ta 5.277 3.033 21.867", "Ta -8.628 10.225 21.867", "Rh 1.623 5.718 23.971", "Rh -7.955 8.103 24.026", "Rh -1.027 5.540 24.026", "Rh 3.103 3.512 24.026", "Rh -5.049 8.054 24.039", "Rh -2.438 8.081 24.039", "Rh -3.767 10.329 24.039", "Rh -6.376 5.848 24.041", "Rh 0.361 3.271 24.041", "Rh 0.135 8.035 24.041", "Rh -3.614 5.725 24.094", "Rh -6.501 10.251 24.094", "Rh -1.139 10.488 24.094"]}, "notes_on_the_results": {"doubts": ["For the parted cell our DFT code warned of lost_moment (in PBEsol and RPBE) and unconfirmed_state (in r²SCAN and r²SCAN+rVV10)."]}, "run_times": ["search for the interface's forms with the learned potentials PET-MAD-XS and PET-MAD, 2 runs (155 atoms): 936 to 1,055 s each on 16 vCPUs (AMD EPYC, Intel Xeon).", "r²SCAN relaxation of a bulk crystal, in our DFT code, 2 runs (2 to 4 atoms): 9 to 16 s each on 8 vCPUs (AMD EPYC).", "r²SCAN relaxation, in our DFT code, 22 runs (151 to 188 atoms): 14 to 59 s each on one H200.", "anneals by molecular dynamics, and relaxations with a learned potential, and not DFT (155 atoms): 529 s on one shared H100.", "r²SCAN single point, in our DFT code, 7 runs (155 to 187 atoms): 10 to 276 s each on one H200.", "search for the second interface's translation with the learned potential PET-MAD (187 atoms): 68 s on 8 vCPUs (AMD EPYC).", "search for vacancies and extra atoms with the learned potential PET-MAD (187 atoms): 227 s on 16 vCPUs (AMD EPYC).", "r²SCAN+rVV10 relaxation of a bulk crystal, in our DFT code (4 atoms): 14 s on 8 vCPUs (AMD EPYC).", "r²SCAN+rVV10 single point, in our DFT code, 3 runs (187 atoms): 88 to 288 s each on one H200.", "PBEsol relaxation of a bulk crystal, in our DFT code (4 atoms): 13 s on 8 vCPUs (AMD EPYC).", "PBEsol single point, in our DFT code, 3 runs (187 atoms): 43 to 76 s each on one H200.", "RPBE relaxation of a bulk crystal, in our DFT code (4 atoms): 10 s on 8 vCPUs (AMD EPYC).", "RPBE single point, in our DFT code, 3 runs (187 atoms): 54 to 79 s each on one H200."]}